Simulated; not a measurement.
{"series": "Wet etching by OH⁻, with 3 further water molecules: Si–NHSiH₃, with NH₂ or F on the centre", "what_changes": "the number of F groups on the centre", "about": "These values are gathered from the members' own records, and the series may have further members that aren't given here. A pair of members is compared in the methods that have both. The methods disagree on it if two put it in opposite orders, each by more than any stated margin, and it's otherwise too close to tell if one is within that margin. Signs are counted likewise. A percentage is null where the mean size is within the margin. Agreement between methods doesn't show that they're right.", "quantities": [{"quantity": "the free-energy barrier at 25 °C, in kJ/mol, as the largest rise from the separate reactants, their complex or an intermediate", "methods_and_checks": ["Each cluster is a free molecule, whose name gives the bond that breaks after a dash, or as atoms 1 and 2 of its SMILES, and one step's rate isn't a film's etch rate. The functionals' values are def2-TZVPD single points by PySCF 2.15.1, in SMD water unless another continuum is named, on B3LYP-D4's structures, which a learned potential proposed, and with B3LYP-D4's vibrations. Any CCSD(T) is Psi4 1.11's DLPNO, with MP2's correction to the basis limit and ωB97M-V's solvation. The separate reactants are the cluster alone, and the etchant with its waters, each at 1 mol/L but for water, which is pure. Every method's barrier is along the path whose top is the lowest found by ωB97M-V, though it may start from a minimum beside that path, and every method's highest free energy is on that same path, which needn't be the lowest by the other methods. These calculations missed their check against measurements. ωB97M-V's barriers are 13 kJ/mol (17%) off on average for molecules in water, and order 49 of 53 clearly different pairs rightly, but its differences are about as far off as the measured ones are large. Against films' etch rates it's 27 kJ/mol (30%) off for Si, Ge and their compounds, and 44 (54%) too low for metals' oxides. It orders only 24 of 35 clear pairs of films rightly, and wrongly makes nitride faster than silica in dilute HF, and Ge slower than Si in H₂O₂.", "Water's own path also runs in such a bath, so a barrier above water's doesn't mean that this etchant slows the step."], "members": [{"member": "Si(NH₂)₃–NHSiH₃", "note": "Associative.", "ωB97M-V": 66.9, "PBE0-D3(BJ)": 67.7, "r²SCAN-D4": 61.2, "LC-ωPBE-D3(BJ)": 69.7, "CCSD(T)": 69.2, "ωB97M-V in C-PCM": 77.7}, {"member": "Si(NH₂)₂F–NHSiH₃", "note": "Associative.", "ωB97M-V": 51.5, "PBE0-D3(BJ)": 53.9, "r²SCAN-D4": 47.8, "LC-ωPBE-D3(BJ)": 57.3, "CCSD(T)": 57.1, "ωB97M-V in C-PCM": 50.8}, {"member": "Si(NH₂)F₂–NHSiH₃", "note": "Associative.", "ωB97M-V": 52.2, "PBE0-D3(BJ)": 48.6, "r²SCAN-D4": 47.7, "LC-ωPBE-D3(BJ)": 52.7, "CCSD(T)": 55.6, "ωB97M-V in C-PCM": 53.1}, {"member": "SiF₃–NHSiH₃", "note": "Associative.", "ωB97M-V": 64.4, "PBE0-D3(BJ)": 54.5, "r²SCAN-D4": 49.5, "LC-ωPBE-D3(BJ)": 58.1, "CCSD(T)": 66.5, "ωB97M-V in C-PCM": 61.2}], "agreement": {"margin": 4.0, "all methods": {"on_each_member's_sign": {"agree": 4, "disagree": 0}, "on_each_pair's_order": {"agree": 2, "disagree": 0, "too_close_to_tell": 4}}, "PBE0-D3(BJ) against ωB97M-V": {"on_each_member's_sign": {"agree": 4, "disagree": 0}, "on_each_pair's_order": {"agree": 3, "disagree": 0, "too_close_to_tell": 3}, "mean_difference": -2.58, "mean_absolute_difference_as_percent_of_the_mean_size": 7.1, "mean_absolute_difference_in_changes_between_members_as_percent_of_their_mean_size": 70.7}, "r²SCAN-D4 against ωB97M-V": {"on_each_member's_sign": {"agree": 4, "disagree": 0}, "on_each_pair's_order": {"agree": 2, "disagree": 0, "too_close_to_tell": 4}, "mean_difference": -7.2, "mean_absolute_difference_as_percent_of_the_mean_size": 12.3, "mean_absolute_difference_in_changes_between_members_as_percent_of_their_mean_size": 59.6}, "LC-ωPBE-D3(BJ) against ωB97M-V": {"on_each_member's_sign": {"agree": 4, "disagree": 0}, "on_each_pair's_order": {"agree": 3, "disagree": 0, "too_close_to_tell": 3}, "mean_difference": 0.7, "mean_absolute_difference_as_percent_of_the_mean_size": 6.6, "mean_absolute_difference_in_changes_between_members_as_percent_of_their_mean_size": 66.1}, "CCSD(T) against ωB97M-V": {"on_each_member's_sign": {"agree": 4, "disagree": 0}, "on_each_pair's_order": {"agree": 4, "disagree": 0, "too_close_to_tell": 2}, "mean_difference": 3.35, "mean_absolute_difference_as_percent_of_the_mean_size": 5.7, "mean_absolute_difference_in_changes_between_members_as_percent_of_their_mean_size": 19.9}, "ωB97M-V in C-PCM against ωB97M-V": {"on_each_member's_sign": {"agree": 4, "disagree": 0}, "on_each_pair's_order": {"agree": 4, "disagree": 0, "too_close_to_tell": 2}, "mean_difference": 1.95, "mean_absolute_difference_as_percent_of_the_mean_size": 6.6, "mean_absolute_difference_in_changes_between_members_as_percent_of_their_mean_size": 74.7}}}, {"quantity": "the path's highest free energy above the separate reactants at 25 °C, in kJ/mol", "methods_and_checks": ["Each cluster is a free molecule, whose name gives the bond that breaks after a dash, or as atoms 1 and 2 of its SMILES, and one step's rate isn't a film's etch rate. The functionals' values are def2-TZVPD single points by PySCF 2.15.1, in SMD water unless another continuum is named, on B3LYP-D4's structures, which a learned potential proposed, and with B3LYP-D4's vibrations. Any CCSD(T) is Psi4 1.11's DLPNO, with MP2's correction to the basis limit and ωB97M-V's solvation. The separate reactants are the cluster alone, and the etchant with its waters, each at 1 mol/L but for water, which is pure. Every method's barrier is along the path whose top is the lowest found by ωB97M-V, though it may start from a minimum beside that path, and every method's highest free energy is on that same path, which needn't be the lowest by the other methods. These calculations missed their check against measurements. ωB97M-V's barriers are 13 kJ/mol (17%) off on average for molecules in water, and order 49 of 53 clearly different pairs rightly, but its differences are about as far off as the measured ones are large. Against films' etch rates it's 27 kJ/mol (30%) off for Si, Ge and their compounds, and 44 (54%) too low for metals' oxides. It orders only 24 of 35 clear pairs of films rightly, and wrongly makes nitride faster than silica in dilute HF, and Ge slower than Si in H₂O₂.", "Water's own path also runs in such a bath, so a barrier above water's doesn't mean that this etchant slows the step."], "members": [{"member": "Si(NH₂)₃–NHSiH₃", "ωB97M-V": 66.9, "PBE0-D3(BJ)": 67.7, "r²SCAN-D4": 61.2, "LC-ωPBE-D3(BJ)": 69.7, "CCSD(T)": 69.2, "ωB97M-V in C-PCM": 77.7}, {"member": "Si(NH₂)₂F–NHSiH₃", "ωB97M-V": 51.5, "PBE0-D3(BJ)": 53.9, "r²SCAN-D4": 47.8, "LC-ωPBE-D3(BJ)": 57.3, "CCSD(T)": 57.1, "ωB97M-V in C-PCM": 50.8}, {"member": "Si(NH₂)F₂–NHSiH₃", "ωB97M-V": 44.3, "PBE0-D3(BJ)": 45.3, "r²SCAN-D4": 39.6, "LC-ωPBE-D3(BJ)": 50.4, "CCSD(T)": 48.9, "ωB97M-V in C-PCM": 41.2}, {"member": "SiF₃–NHSiH₃", "ωB97M-V": 34.0, "PBE0-D3(BJ)": 36.1, "r²SCAN-D4": 29.0, "LC-ωPBE-D3(BJ)": 41.0, "CCSD(T)": 37.4, "ωB97M-V in C-PCM": 27.2}], "agreement": {"margin": 4.0, "all methods": {"on_each_member's_sign": {"agree": 4, "disagree": 0}, "on_each_pair's_order": {"agree": 6, "disagree": 0}}, "PBE0-D3(BJ) against ωB97M-V": {"on_each_member's_sign": {"agree": 4, "disagree": 0}, "on_each_pair's_order": {"agree": 6, "disagree": 0}, "mean_difference": 1.57, "mean_absolute_difference_as_percent_of_the_mean_size": 3.2, "mean_absolute_difference_in_changes_between_members_as_percent_of_their_mean_size": 5.6}, "r²SCAN-D4 against ωB97M-V": {"on_each_member's_sign": {"agree": 4, "disagree": 0}, "on_each_pair's_order": {"agree": 6, "disagree": 0}, "mean_difference": -4.78, "mean_absolute_difference_as_percent_of_the_mean_size": 9.7, "mean_absolute_difference_in_changes_between_members_as_percent_of_their_mean_size": 5.9}, "LC-ωPBE-D3(BJ) against ωB97M-V": {"on_each_member's_sign": {"agree": 4, "disagree": 0}, "on_each_pair's_order": {"agree": 6, "disagree": 0}, "mean_difference": 5.42, "mean_absolute_difference_as_percent_of_the_mean_size": 11.0, "mean_absolute_difference_in_changes_between_members_as_percent_of_their_mean_size": 12.2}, "CCSD(T) against ωB97M-V": {"on_each_member's_sign": {"agree": 4, "disagree": 0}, "on_each_pair's_order": {"agree": 6, "disagree": 0}, "mean_difference": 3.97, "mean_absolute_difference_as_percent_of_the_mean_size": 8.1, "mean_absolute_difference_in_changes_between_members_as_percent_of_their_mean_size": 10.5}, "ωB97M-V in C-PCM against ωB97M-V": {"on_each_member's_sign": {"agree": 4, "disagree": 0}, "on_each_pair's_order": {"agree": 6, "disagree": 0}, "mean_difference": 0.05, "mean_absolute_difference_as_percent_of_the_mean_size": 10.9, "mean_absolute_difference_in_changes_between_members_as_percent_of_their_mean_size": 52.1}}}]}